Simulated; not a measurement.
{"formula": "Ra2OI2", "space_group": "Ibam", "property": "Bader charges", "method": {"name": "r²SCAN+rVV10, with Bader's analysis of the density", "program": "our DFT code", "known_error": "In our tests on over 100 crystals, our DFT code's and VASP's mean charges of an element differed by 0.01 e in the median, and by about 0.3 e at most, in perchlorates, where our DFT code's match a calculation with all the electrons."}, "notes": ["A Bader charge is not an oxidation state: in a salt it's usually smaller, and in an alloy it also counts how the atoms share the space.", "Our own script averages the atoms' charges, and gives any maximum of the density on a bond between two like atoms of a non-metal or metalloid to those atoms.", "The values leave out spin–orbit coupling.", "The remaining notes are on the crystal's structure and ground state.", "Nearly all the compounds of Ra from which the hull is built are copies of like elements' compounds, so a missing competing phase is likelier than usual.", "The gap in r²SCAN+rVV10 is typically 20 to 30% too narrow, by our tests."], "structure": {"cell": {"a": 7.592, "b": 14.398, "c": 6.977}, "sites": [["Ra", "8j", 0.1753, 0.0953, 0], ["O", "4a", 0, 0, 0.25], ["I", "8j", 0.1626, 0.3509, 0]], "relaxed_in": "r²SCAN+rVV10", "starting_structure": "a guess, made by putting other elements into another crystal's structure, with its cell estimated from like compounds, by learned potentials and a fit to DFT's volumes"}, "values": {"mean_charges_e": {"Ra": 1.54, "O": -1.48, "I": -0.8}, "mean_basin_volumes_Å3": {"Ra": 32.8, "O": 17.0, "I": 54.0}}, "ground_state": {"method": "r²SCAN+rVV10", "program": "our DFT code", "energy_above_hull_meV_per_atom": 0, "magnetic_order": "none"}, "run_times": {"this_property": ["Our DFT code, r²SCAN+rVV10 single point with Bader charges (10 atoms, 120 k-points): 59 s on 4 vCPUs (Intel Xeon)."]}}